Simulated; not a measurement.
{"property": "local vibrational modes of a defect", "host": "zinc-blende GaSb", "formula": "GaSb", "defect": "Be on a site of Ga paired with a vacancy of Sb", "symbol": "Be_Ga–v_Sb", "charge": "0", "space_group_of_the_host": "F-43m", "series": ["Local modes of Be on a site of Ga paired with another defect, in zinc-blende GaSb", "Local modes of Be_Ga–v_Sb in zinc-blende GaSb, by charge", "Local modes of Be_Ga–v_Sb(0) across hosts"], "method": "Every value is calculated by DFT, and not measured, in the plane-wave PAW program VASP 6.6.1, and is in the meta-GGA r²SCAN unless it's under another method's name. The cell has 64 sites, on the lattice of r²SCAN in our DFT code, with a shifted 2×2×2 k-mesh, a cutoff of 500 eV and the PAW files Be, Ga_d_GW and Sb_GW. Each run began with a rough one in PBEsol. The form and spin that it starts from were the lowest at this charge in HSE06, in a search of many sites, shapes and spins in our DFT code, on an earlier build, in which this charge is stable for some Fermi levels. That leaves out states whose carrier spreads into the host's bands. Such a search misses a lower form in about 4% of cases. r²SCAN relaxed that start, and moved the light atom (Be#1) by ±0.02 Å along three axes. The other force constants began as the perfect supercell's in r²SCAN, with guessed springs for new bonds. Those that a local mode needs were then calculated, by further moves along it, until at least 95% of it lay along calculated moves. That analysis is by our own code. To compare methods, r²SCAN, the screened hybrid HSE06 and the GGAs PBEsol and RPBE were each set to relax the defect in a cell of 64 sites with one k-point, and to move it there along the highest of those modes, up to three (only the highest of a degenerate set), allowing for a small change in their shape. All keep that one lattice. Each method's own would change its values. There is no dispersion term, spin–orbit coupling, temperature or zero-point expansion of the lattice.", "lab_check": "For modes of heavier atoms, r²SCAN passed a check against 45 measured lines in semiconductors, with none in an oxide. It found no mode for one. Its harmonic values of the rest were 2.0% off on average and 9% at worst, and its changes between defects in one host were 8% off, with the right sign in 269 of the 270 that were over 3%. HSE06 was about 2% off, and PBEsol and RPBE 3 to 4% too low. Over both H and heavier atoms, 45 isotope shifts were 4.6% off. Most of the measured lines were read in abstracts, reviews and tables, and no mode in a gap of the host's bands was among them.", "known_error": "No larger cell was tried in this host. In silicon, a cell of this size with this k-mesh mostly gave wavenumbers up to 3% lower than one of 216 sites, and another structure for H beside Pt or Ag. Harder PAW files at 950 eV changed 115 defects' modes by 0.5% on average and 7% at most. Moving every atom changed three defects' by at most 0.2%. A mode near a band's edge can count as local in one cell and not in another, and one can be missed if it's weakly localised, above all in a gap, or if it lies mostly on a displaced neighbour. Under 1,000 cm⁻¹ HSE06's values, which come from its forces, are now and then rough. ", "definitions": "A local mode here lies outside the perfect crystal's phonon bands (over 1% above their top, or in a gap and 2.5% clear of them), and has at least 30% of its kinetic energy on the light atoms and their neighbours. The defect's other atoms may have modes of their own, which are given apart, and only where they were calculated and lie over 2% above the bands. The point group is that of the atoms within about 3 Å of the defect, to 0.05 Å. Modes that it makes degenerate are given as one, at their mean, since the cell's shape and its k-points can split them, and can lower the point group too. Wavenumbers are harmonic unless they're called anharmonic, and are for each element's commonest isotope. Whether a mode shows in infrared absorption or Raman scattering isn't calculated. A light atom's force constants and own wavenumbers are with every other atom held, along its three principal axes, and aren't lines of a spectrum. Its quartiles are those of the wavenumbers among which its kinetic energy along that axis is shared once all atoms move. Inside the host's bands these are rough, since they rest mostly on the perfect crystal's force constants, and are no sharp lines. A small v is a vacancy.", "structure_in_r²SCAN": {"shape": "One Be lies 0.56 Å from a 4-fold site of Ga, with 3 Sb at 2.42 Å. A 4-fold site of Sb is empty, 3.22 Å from the Be.", "point_group": "Cs", "atoms_Å": {"Be#1": "0.000 0.000 0.000", "Sb#2": "-1.785 -1.151 1.151", "Sb#3": "1.158 -1.160 -1.776", "Sb#4": "1.158 1.776 1.159", "Ga#5": "-3.342 2.929 -0.796", "Ga#6": "-3.341 0.797 -2.927"}, "largest_force_left_eV/Å": 0.005}, "electrons_in_r²SCAN": {"net_spin_μB": 0, "least_gap_within_one_spin_at_the_k_point_eV": 0.5, "energies_of_other_net_spins_above_it_unrelaxed_with_64_sites_and_one_k_point_eV": {"2 μB": 1.0}}, "top_of_the_host's_phonon_bands_in_r²SCAN": "232 cm⁻¹, from the force constants of a perfect cell of 216 sites. Those lack the long-range field of the longest longitudinal optical waves, which may lie higher, or in a gap. Without that field a gap among the optical bands can also close, and a mode in it then isn't listed.", "local_modes": [{"r²SCAN_wavenumber_cm⁻¹": 513, "degeneracy": 1, "lies": "121% above the host's phonon bands", "shares_of_its_kinetic_energy": {"Be#1": 0.95, "Sb#3": 0.02, "Sb#4": 0.02}, "moves_for_a_longest_of_1": {"Be#1": "-0.05 0.68 0.73"}, "changes_of_bonds_with_those_moves": {"Be#1–Sb#3": 0.93, "Be#1–Sb#4": -0.87}, "direction_of_Be#1's_move": "4° from a ⟨110⟩ direction", "by_method_with_64_sites_and_one_k_point_cm⁻¹": {"r²SCAN": 516, "HSE06": 527, "PBEsol": 512, "RPBE": 533}, "methods'_range_as_%_of_their_mean": 4.0}, {"r²SCAN_wavenumber_cm⁻¹": 512, "degeneracy": 1, "lies": "121% above the host's phonon bands", "motion": "It mainly stretches Sb#2–Be#1.", "shares_of_its_kinetic_energy": {"Be#1": 0.95, "Sb#2": 0.03}, "moves_for_a_longest_of_1": {"Be#1": "0.81 0.45 -0.37"}, "changes_of_bonds_with_those_moves": {"Be#1–Sb#2": 1.04, "Be#1–Sb#3": -0.46, "Be#1–Sb#4": -0.57}, "direction_of_Be#1's_move": "20° from a ⟨111⟩ direction", "by_method_with_64_sites_and_one_k_point_cm⁻¹": {"r²SCAN": 515, "HSE06": 524, "PBEsol": 512, "RPBE": 532}, "methods'_range_as_%_of_their_mean": 3.9}, {"r²SCAN_wavenumber_cm⁻¹": 260, "degeneracy": 1, "lies": "12% above the host's phonon bands", "shares_of_its_kinetic_energy": {"Be#1": 0.89, "Sb#3": 0.02, "Sb#4": 0.02}, "moves_for_a_longest_of_1": {"Be#1": "-0.58 0.58 -0.58"}, "changes_of_bonds_with_those_moves": {"Be#1–Sb#2": 0.15, "Be#1–Sb#3": 0.16, "Be#1–Sb#4": 0.16}, "direction_of_Be#1's_move": "0° from a ⟨111⟩ direction", "by_method_with_64_sites_and_one_k_point_cm⁻¹": {"r²SCAN": 264, "HSE06": 268, "PBEsol": 248, "RPBE": 248}, "methods'_range_as_%_of_their_mean": 7.8}], "light_atoms_in_r²SCAN": [{"atom": "Be#1", "neighbours_Å": {"Sb#2": 2.416, "Sb#3": 2.417, "Sb#4": 2.417}, "principal_axes": [{"axis": "-0.06 0.68 0.73", "force_constant_eV/Å²": 8.34, "own_wavenumber_cm⁻¹": 502, "quartiles_cm⁻¹": [510, 510, 510]}, {"axis": "0.81 0.46 -0.36", "force_constant_eV/Å²": 8.31, "own_wavenumber_cm⁻¹": 501, "quartiles_cm⁻¹": [510, 510, 510]}, {"axis": "-0.58 0.58 -0.58", "force_constant_eV/Å²": 2.09, "own_wavenumber_cm⁻¹": 251, "quartiles_cm⁻¹": [260, 260, 260]}]}], "bonds_by_method_with_64_sites_and_one_k_point_Å": {"mean from Be#1 to Sb#2, Sb#3 and Sb#4": {"r²SCAN": 2.42, "HSE06": 2.413, "PBEsol": 2.416, "RPBE": 2.401}}, "host_crystal": {"primitive_cell_Å": ["3.0663 -3.0663 0.0000", "-3.0662 0.0000 -3.0659", "3.0663 3.0663 0.0000"], "supercell_matrices": {"64 sites": [[2, 4, 2], [2, 0, 2], [2, 0, -2]]}}, "run_times": ["r²SCAN relaxation, force constants and local modes, in VASP, in the small cell, on a 2×2×2 k-mesh (63 atoms): 5,386 s on 32 vCPUs (AMD EPYC).", "r²SCAN relaxation and displacements, in VASP, in the small cell (63 atoms): 2,285 s on 16 vCPUs (AMD EPYC).", "HSE06 relaxation and displacements, in VASP, in the small cell (63 atoms): 2,352 s on 32 vCPUs (Intel Xeon).", "PBEsol relaxation and displacements, in VASP, in the small cell (63 atoms): 347 s on 16 vCPUs (AMD EPYC).", "RPBE relaxation and displacements, in VASP, in the small cell (63 atoms): 597 s on 16 vCPUs (AMD EPYC).", "r²SCAN single point at another spin, in VASP, in the small cell (63 atoms): 185 s on 32 vCPUs (AMD EPYC)."]}